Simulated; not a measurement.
{"material": "Fm-3m ScSb(100) on R3m Sb₂TeSe₂(0001)", "family": "metals on semiconductors and insulators", "design": {"substrate": "Sb2TeSe2", "film": "ScSb", "fit": 1}, "method": "One abrupt interface between two stoichiometric slabs in vacuum, at 0 K, with the film strained to the substrate. Indices are on the axes of each space group's standard setting. Each crystal was relaxed beforehand in r²SCAN+rVV10 in VASP. The learned potential PET-MAD ranked its faces and endings, and with D3 chose the arrangement, and but for magnetic metals and some other magnets set the film's thinning and inner displacements and each slab's far face, which DFT holds as they are. r²SCAN+rVV10 in our DFT code (PAW, 480 eV, dipole correction) relaxed up to 6 Å on each side of the interface, and the same atoms of each slab alone, for up to three pairs of endings. The values are those of the pair with the highest work of separation less the cost of its two cuts, which is the potential's less what the bare slabs gain in DFT. Band edges are those of the unstrained bulk crystals in HSE06, plus any spin–orbit shift, lined up by the atoms' potentials in each slab's middle, and followed to the interface along any field there. The spin–orbit shifts of Sb₂TeSe₂ are HSE06's own, on that build. They're how far the whole zone's edges move, against the mean potential, when the coupling is turned on.", "check_against_measurements": {"summary": "The barriers were compared with published measurements on 249 pairs, whatever face was measured and with a pair's two barriers related by its measured gap, and were 0.45 eV off for electrons and 0.53 for holes (root mean square), with the largest misses on wide gaps. Their differences between two substrates under one metal beat predicting none, though for electrons only narrowly without the gaps of over 5 eV, but those between two metals on one substrate didn't: they were 0.44 eV off against 0.38, though 70% of those measured at 0.2 eV or more had the right sign. The works were compared with those of 62 pairs, mostly from liquid drops on ceramics or glass and then raised by 28% (the median by which the solid metals' calculated surface energies exceed their liquids' measured surface tensions), and were 0.76 J/m² too high on average, most of all on nitrides, SiC and diamond, and their differences were worse than predicting none (1.04 against 0.54 J/m²). The dipole is unchecked. Where two metals' barriers were calculated to differ by 0.65 eV or more, the measured difference was typically a third of that, so a ranking of metals is the calculation's, and may not hold in real contacts. The 25 electron barriers that were calculated at 0.6 eV or less, with 1.5 eV or more for holes, were 0.5 eV too low on average. About a fifth of the library was added after this comparison: most of its magnets, ordered alloys and semimetals, every crystal of over 24 atoms, and those with Pr, Nd or a noble gas. Eleven electron barriers with those metals, seven of them Cr's, were then 0.77 eV off, or 0.43 without Cr on BN, which was 2.2 eV too low. Three more were stopped unfinished.", "properties": {"electron barrier": {"bar": "missed, with an error in a change of substrate of 0.63 eV, against a bar of 0.40 and 1.31 for predicting no change", "least_change_taken_as_resolved": "0.65 eV"}, "hole barrier": {"bar": "missed, with an error in a change of substrate of 0.80 eV, against a bar of 0.40 and 1.71 for predicting no change", "least_change_taken_as_resolved": "0.8 eV"}}, "failed": {"a barrier's change between two metals on one substrate": "an error of 0.44 eV, against a bar of 0.40 and 0.38 for predicting no change", "work of separation": "an error in a change of 1.04 J/m², against a bar of 0.45 and 0.54 for predicting no change"}}, "known_limit": "Against measurements of liquid metals on crystals with a gap, this method's works of separation did worse than predicting no change. They are those of ideal, clean faces, and can be many times the measured ones, above all on diamond, SiC and nitrides. Our DFT code often warns that a k-mesh, which is shifted off Γ, lacks the crystal's symmetry. For 107 bulk crystals with that warning, the HSE06 gaps were within 0.1 eV of VASP's. Its effect on the slabs is untested.", "warnings": ["Nothing tests how far the two crystals would react in time, or whether this interface could be grown. Other faces, endings or oxygen contents can give very different values."], "caution": "Some of these results are doubtful; see the notes after them.", "substrate": {"formula": "Sb2TeSe2", "space_group": "R3m", "lattice_lengths_A": [4.113, 4.113, 29.757], "face": "(0001)", "cells_in_the_ending": 1, "outer_planes_before_relaxing": "Te, Sb at 1.8 Å", "on_the_relaxed_bare_face": "each element's outermost atom lies at a depth of 0.0 Å for Te, 1.8 Å for Sb and 3.6 Å for Se", "hse06_gap_eV": 0.33, "r2scan_rvv10_gap_without_spin_orbit_coupling_eV": 0.57, "spin_orbit_coupling_included": true, "bare_ionisation_energy_eV": null, "bare_electron_affinity_eV": null}, "film": {"formula": "ScSb", "space_group": "Fm-3m", "lattice_lengths_A": [5.872, 5.872, 5.872], "face": "(100)", "cells_in_the_ending": 1, "outer_planes_before_relaxing": "ScSb, ScSb at 2.9 Å", "on_the_relaxed_bare_face": "each element's outermost atom lies at a depth of 0.0 Å for Sb and 0.3 Å for Sc", "note": "The lattice lengths are the unstrained crystal's, and the bare levels the strained film's.", "bare_work_function_eV": 4.27}, "fit": "5 cells of ScSb(100) on 6 of Sb₂TeSe₂(0001), with [011] along [1-210], in 87.9 Å² and 130 atoms; the film is strained by +3.0% and −0.9% in the plane and −0.1% along its normal", "values": {"electron_barrier_eV": null, "hole_barrier_eV": null, "work_of_separation_J_per_m2": 0.36, "shortest_distance_across_A": 3.34, "interface_dipole_eV": null}, "standard_errors": {"electron_barrier_eV": null, "hole_barrier_eV": null, "interface_dipole_eV": null}, "definitions": {"electron_barrier_eV": "The substrate's conduction edge less the Fermi level.", "hole_barrier_eV": "The Fermi level less the substrate's valence edge.", "work_of_separation_J_per_m2": "The energy to part the interface into two relaxed slabs, with the film still strained.", "shortest_distance_across_A": "The shortest distance between an atom of the substrate and one of the film.", "interface_dipole_eV": "How far joining raises the film's levels against the substrate's, from where a common vacuum level puts them.", "standard_errors": "Rough allowances for tied endings, a field in a slab, charge in r²SCAN's bands or a semimetal's gap on the k-mesh. They aren't statistical, and leave out the method's own error."}, "search": ["the learned potential PET-MAD, with D3's dispersion, relaxed 32 placings, and has a work of separation of 0.37 J/m² for this one", "Sb₂TeSe₂ ends, before relaxing and in one cell of its face, in Te, Sb at 1.8 Å", "ScSb ends, before relaxing and in one cell of its face, in ScSb, ScSb at 2.9 Å"], "other_endings": [], "bonding": "shortest distance across 3.34 Å (Sc–Te, the film's atom first); contacts within 1.17 times their covalent radii and 0.7 Å of both atoms' shortest: Sc–Te 3.4 per nm² at 3.34–3.40 Å", "structure": {"cell_A": [[4.113, 0.0, 0.0], [0.0, 21.374, 0.0], [0.0, 0.0, 53.76]], "symbols": "Se Sb Se Sb Te Se Sb Se Sb Te Se Sb Se Sb Te Se Sb Se Sb Te Se Sb Se Sb Te Se Sb Se Sb Te Se Sb Se Sb Te Se Sb Se Sb Te Se Sb Se Sb Te Se Sb Se Sb Te Se Sb Se Sb Te Se Sb Se Sb Te Se Sb Se Sb Te Se Sb Se Sb Te Se Sb Se Sb Te Se Sb Se Sb Te Se Sb Se Sb Te Se Sb Se Sb Te Sc Sb Sc Sb Sc Sb Sc Sb Sc Sb Sc Sb Sc Sb Sc Sb Sc Sb Sc Sb Sc Sb Sc Sb Sc Sb Sc Sb Sc Sb Sc Sb Sc Sb Sc Sb Sc Sb Sc Sb", "substrate_atoms": 90, "positions_from_the_learned_potential_A": [[0.01, 2.37, 7.4], [2.06, 3.56, 8.89], [2.06, 1.19, 10.72], [0.0, 2.37, 12.57], [0.0, 0.0, 14.34], [2.06, 1.19, 17.33], [4.11, 2.37, 18.84], [0.0, 0.0, 20.64], [2.06, 1.19, 22.49], [0.0, 2.37, 24.26], [0.0, 0.0, 27.25], [2.06, 1.19, 28.76], [0.06, 2.35, 30.7], [0.06, 21.32, 32.54], [1.97, 1.19, 34.34], [2.06, 5.94, 7.4], [0.0, 7.12, 8.89], [0.01, 4.75, 10.72], [2.06, 5.94, 12.57], [2.06, 3.56, 14.34], [0.0, 4.75, 17.33], [2.06, 5.94, 18.84], [2.06, 3.56, 20.64], [0.0, 4.75, 22.49], [2.06, 5.94, 24.26], [2.06, 3.56, 27.25], [4.11, 4.75, 28.76], [2.01, 5.92, 30.6], [2.0, 3.57, 32.57], [0.06, 4.89, 34.31], [0.01, 9.5, 7.4], [2.06, 10.69, 8.89], [2.06, 8.31, 10.72], [0.0, 9.5, 12.57], [0.0, 7.12, 14.34], [2.06, 8.31, 17.33], [4.11, 9.5, 18.84], [0.0, 7.12, 20.64], [2.06, 8.31, 22.49], [0.0, 9.5, 24.26], [0.0, 7.12, 27.25], [2.06, 8.31, 28.76], [0.02, 9.48, 30.49], [0.03, 7.16, 32.44], [2.01, 8.45, 34.15], [2.06, 13.06, 7.4], [0.0, 14.25, 8.89], [0.01, 11.88, 10.72], [2.06, 13.06, 12.57], [2.06, 10.69, 14.34], [0.0, 11.87, 17.33], [2.06, 13.06, 18.84], [2.06, 10.69, 20.64], [0.0, 11.87, 22.49], [2.06, 13.06, 24.26], [2.06, 10.69, 27.25], [4.11, 11.87, 28.76], [2.01, 13.08, 30.46], [2.04, 10.7, 32.31], [0.03, 11.87, 34.05], [0.01, 16.62, 7.4], [2.06, 17.81, 8.89], [2.06, 15.44, 10.72], [0.0, 16.62, 12.57], [0.0, 14.25, 14.34], [2.06, 15.44, 17.33], [4.11, 16.62, 18.84], [0.0, 14.25, 20.64], [2.06, 15.44, 22.49], [0.0, 16.62, 24.26], [0.0, 14.25, 27.25], [2.06, 15.44, 28.76], [0.07, 16.67, 30.54], [4.1, 14.21, 32.31], [1.98, 15.28, 34.11], [2.06, 20.19, 7.4], [0.0, 21.37, 8.89], [0.01, 19.0, 10.72], [2.06, 20.19, 12.57], [2.06, 17.81, 14.34], [0.0, 19.0, 17.33], [2.06, 20.19, 18.84], [2.06, 17.81, 20.64], [0.0, 19.0, 22.49], [2.06, 20.19, 24.26], [2.06, 17.81, 27.25], [4.11, 19.0, 28.76], [1.98, 20.2, 30.63], [2.04, 17.73, 32.48], [0.1, 18.86, 34.31], [3.02, 16.06, 46.08], [0.97, 18.2, 46.36], [0.97, 18.2, 43.35], [3.02, 16.06, 43.26], [3.03, 16.09, 40.34], [0.97, 18.22, 40.39], [0.94, 18.25, 37.49], [3.06, 16.1, 37.39], [3.02, 11.79, 46.08], [0.97, 13.92, 46.36], [0.97, 13.92, 43.35], [3.02, 11.78, 43.26], [3.02, 11.79, 40.34], [0.97, 13.94, 40.42], [0.98, 13.95, 37.57], [2.99, 11.79, 37.4], [3.02, 7.52, 46.08], [0.97, 9.65, 46.36], [0.97, 9.65, 43.35], [3.02, 7.51, 43.26], [3.03, 7.49, 40.34], [0.97, 9.64, 40.41], [0.98, 9.62, 37.56], [3.06, 7.48, 37.4], [3.02, 3.24, 46.08], [0.97, 5.37, 46.36], [0.97, 5.37, 43.35], [3.02, 3.24, 43.26], [3.03, 3.23, 40.33], [0.97, 5.36, 40.4], [0.95, 5.35, 37.5], [3.02, 3.23, 37.38], [3.02, 20.34, 46.08], [0.97, 1.1, 46.36], [0.97, 1.1, 43.35], [3.02, 20.33, 43.26], [3.02, 20.35, 40.33], [0.97, 1.1, 40.4], [0.98, 1.12, 37.49], [3.0, 20.37, 37.38]], "relaxed_positions_A": [[0.01, 2.37, 7.4], [2.06, 3.56, 8.89], [2.06, 1.19, 10.72], [0.0, 2.37, 12.57], [0.0, 0.0, 14.34], [2.06, 1.19, 17.33], [4.11, 2.37, 18.84], [0.0, 0.0, 20.64], [2.06, 1.19, 22.49], [0.0, 2.37, 24.26], [0.0, 0.0, 27.25], [2.06, 1.19, 28.76], [0.05, 2.36, 30.72], [0.06, 21.34, 32.51], [1.99, 1.19, 34.34], [2.06, 5.94, 7.4], [0.0, 7.12, 8.89], [0.01, 4.75, 10.72], [2.06, 5.94, 12.57], [2.06, 3.56, 14.34], [0.0, 4.75, 17.33], [2.06, 5.94, 18.84], [2.06, 3.56, 20.64], [0.0, 4.75, 22.49], [2.06, 5.94, 24.26], [2.06, 3.56, 27.25], [4.11, 4.75, 28.76], [2.02, 5.92, 30.62], [1.99, 3.57, 32.54], [0.05, 4.88, 34.31], [0.01, 9.5, 7.4], [2.06, 10.69, 8.89], [2.06, 8.31, 10.72], [0.0, 9.5, 12.57], [0.0, 7.12, 14.34], [2.06, 8.31, 17.33], [4.11, 9.5, 18.84], [0.0, 7.12, 20.64], [2.06, 8.31, 22.49], [0.0, 9.5, 24.26], [0.0, 7.12, 27.25], [2.06, 8.31, 28.76], [0.02, 9.48, 30.52], [0.04, 7.17, 32.42], [2.01, 8.44, 34.18], [2.06, 13.06, 7.4], [0.0, 14.25, 8.89], [0.01, 11.88, 10.72], [2.06, 13.06, 12.57], [2.06, 10.69, 14.34], [0.0, 11.87, 17.33], [2.06, 13.06, 18.84], [2.06, 10.69, 20.64], [0.0, 11.87, 22.49], [2.06, 13.06, 24.26], [2.06, 10.69, 27.25], [4.11, 11.87, 28.76], [2.03, 13.08, 30.49], [2.05, 10.7, 32.31], [0.03, 11.87, 34.08], [0.01, 16.62, 7.4], [2.06, 17.81, 8.89], [2.06, 15.44, 10.72], [0.0, 16.62, 12.57], [0.0, 14.25, 14.34], [2.06, 15.44, 17.33], [4.11, 16.62, 18.84], [0.0, 14.25, 20.64], [2.06, 15.44, 22.49], [0.0, 16.62, 24.26], [0.0, 14.25, 27.25], [2.06, 15.44, 28.76], [0.05, 16.66, 30.56], [4.12, 14.21, 32.3], [2.01, 15.31, 34.13], [2.06, 20.19, 7.4], [0.0, 21.37, 8.89], [0.01, 19.0, 10.72], [2.06, 20.19, 12.57], [2.06, 17.81, 14.34], [0.0, 19.0, 17.33], [2.06, 20.19, 18.84], [2.06, 17.81, 20.64], [0.0, 19.0, 22.49], [2.06, 20.19, 24.26], [2.06, 17.81, 27.25], [4.11, 19.0, 28.76], [2.0, 20.2, 30.66], [2.04, 17.74, 32.45], [0.07, 18.89, 34.29], [3.02, 16.07, 46.1], [0.97, 18.2, 46.38], [0.97, 18.2, 43.36], [3.03, 16.06, 43.28], [3.03, 16.09, 40.36], [0.97, 18.21, 40.41], [0.94, 18.25, 37.52], [3.05, 16.1, 37.4], [3.02, 11.79, 46.1], [0.97, 13.93, 46.38], [0.97, 13.93, 43.36], [3.03, 11.79, 43.28], [3.02, 11.79, 40.36], [0.97, 13.93, 40.43], [0.98, 13.95, 37.58], [3.0, 11.79, 37.41], [3.02, 7.52, 46.1], [0.97, 9.65, 46.38], [0.97, 9.65, 43.36], [3.03, 7.51, 43.28], [3.03, 7.5, 40.36], [0.97, 9.64, 40.43], [0.99, 9.63, 37.57], [3.05, 7.48, 37.41], [3.02, 3.24, 46.1], [0.97, 5.38, 46.38], [0.97, 5.38, 43.36], [3.03, 3.24, 43.28], [3.03, 3.23, 40.35], [0.97, 5.37, 40.41], [0.95, 5.35, 37.52], [3.02, 3.23, 37.4], [3.02, 20.34, 46.1], [0.97, 1.1, 46.38], [0.97, 1.1, 43.36], [3.03, 20.34, 43.28], [3.02, 20.35, 40.35], [0.97, 1.1, 40.42], [0.99, 1.11, 37.52], [3.01, 20.37, 37.39]], "largest_force_eV_per_A": 0.013}, "notes_on_the_results": {"warnings": ["Alone, the slab of Sb₂TeSe₂ carries a field.", "In the slab of Sb₂TeSe₂, the elements' potentials have shifted from the bulk's by amounts that differ by 0.32 eV, and their mean places its edges.", "Alone, the slab of Sb₂TeSe₂ has states deep in its gap, as a face that isn't fully reconstructed does. Its bare levels, the dipole and the work may therefore be far from a real surface's, and so may the line-up where the crystals hardly bond.", "Spin–orbit coupling may close or invert Sb₂TeSe₂'s gap, so its edges may be out by a few tenths of an eV.", "The Fermi level has reached r²SCAN's own conduction band, whose carriers hold it back, so the barriers are less sure. The edges are read just behind the relaxed atoms.", "The comparison with measurements had no search of the whole zone, and took every spin–orbit shift from r²SCAN, so it doesn't test how the edges of Sb₂TeSe₂ are found here."], "why_null": "Values of bare_ionisation_energy_eV, bare_electron_affinity_eV, interface_dipole_eV, electron_barrier_eV and hole_barrier_eV that aren't known to be sound are left out."}, "run_times": ["structure search with the learned potential PET-MAD and D3 (130 atoms): 315 s on 16 vCPUs (AMD EPYC).", "r²SCAN+rVV10 potentials and edges of a bulk crystal in our DFT code (5 atoms): 6 s on 16 vCPUs (AMD EPYC).", "HSE06 band edges of a bulk crystal in our DFT code (5 atoms): 21 s on 16 vCPUs (Intel Xeon).", "r²SCAN+rVV10 relaxation of a slab in our DFT code, 3 runs (40 to 130 atoms): 79 to 1,036 s each on 16 vCPUs (Intel Xeon).", "r²SCAN+rVV10 single point of a slab in our DFT code, 3 runs (40 to 130 atoms): 56 to 431 s each on 16 vCPUs (AMD EPYC, Intel Xeon).", "HSE06 band edges of Sb₂TeSe₂, at listed points and over the zone, in our DFT code (5 atoms): 22 s on 16 vCPUs (Intel Xeon).", "HSE06 band edges of Sb₂TeSe₂ over the zone, without and with spin–orbit coupling, each started from r²SCAN, in our DFT code (5 atoms): 251 s on 16 vCPUs (Intel Xeon)."]}